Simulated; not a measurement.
{"series": "Adsorption of compounds of C on hydroxylated bixbyite Y₂O₃(111), with 3.1 bridging OH per nm²", "what_changes": "the ligands", "about": "These values are gathered from the members' own records, and the series may have further members that aren't given here. A pair of members is compared in the methods that have both. The methods disagree on it if two put it in opposite orders, each by more than any stated margin, and it's otherwise too close to tell if one is within that margin. Signs are counted likewise. A percentage is null where the mean size is within the margin. Agreement between methods doesn't show that they're right.", "quantities": [{"quantity": "adsorption energy, in eV", "methods_and_checks": ["Plane-wave PAW DFT, with one adsorbate in a periodic slab's cell. A learned potential proposed the poses, r²SCAN+rVV10 relaxed the best, and the other functionals took its lowest structure, which they relaxed again on metals and left as it was elsewhere, so another form may be lower in them. Each value is for the lowest structure found in which the adsorbate stays whole, counted from the clean slab and the free adsorbate, and is negative for binding. A member that reacted in every start, or in effect in its lowest structure, is missing. Reactions weren't searched for and no barrier was calculated, so a member with no remark on a lower product may be only metastable too. Members can also differ in their cell, as each one's coverage shows, and unlike surfaces in their slab's thickness and in how fully they're ended."], "members": [{"member": "CH4", "note": "0.5 per nm²; no bond to the surface; its class is unchecked against measurements", "r²SCAN+rVV10": -0.31, "rev-vdW-DF2": -0.24, "RPBE-D3": -0.33, "HSE06-D3": -0.34, "ωB97M-V": -0.32}, {"member": "CHF3", "note": "0.5 per nm²; F bonded to the surface's Y at 2.73 Å; its class is unchecked against measurements", "r²SCAN+rVV10": -0.59, "rev-vdW-DF2": -0.46, "RPBE-D3": -0.41, "HSE06-D3": -0.52, "ωB97M-V": -0.59}, {"member": "CF4", "note": "0.5 per nm²; F bonded to the surface's Y at 2.84 Å; its class is unchecked against measurements", "r²SCAN+rVV10": -0.4, "rev-vdW-DF2": -0.24, "RPBE-D3": -0.11, "HSE06-D3": -0.28, "ωB97M-V": -0.37}], "agreement": {"margin": 0.05, "all methods": {"on_each_member's_sign": {"agree": 3, "disagree": 0}, "on_each_pair's_order": {"agree": 2, "disagree": 1}}, "rev-vdW-DF2 against r²SCAN+rVV10": {"on_each_member's_sign": {"agree": 3, "disagree": 0}, "on_each_pair's_order": {"agree": 2, "disagree": 0, "too_close_to_tell": 1}, "mean_difference": 0.12, "mean_absolute_difference_as_percent_of_the_mean_size": 27.7, "mean_absolute_difference_in_changes_between_members_as_percent_of_their_mean_size": 32.1}, "RPBE-D3 against r²SCAN+rVV10": {"on_each_member's_sign": {"agree": 3, "disagree": 0}, "on_each_pair's_order": {"agree": 2, "disagree": 1}, "mean_difference": 0.15, "mean_absolute_difference_as_percent_of_the_mean_size": 37.7, "mean_absolute_difference_in_changes_between_members_as_percent_of_their_mean_size": 110.7}, "HSE06-D3 against r²SCAN+rVV10": {"on_each_member's_sign": {"agree": 3, "disagree": 0}, "on_each_pair's_order": {"agree": 2, "disagree": 1}, "mean_difference": 0.0533, "mean_absolute_difference_as_percent_of_the_mean_size": 16.9, "mean_absolute_difference_in_changes_between_members_as_percent_of_their_mean_size": 53.6}, "ωB97M-V against r²SCAN+rVV10": {"on_each_member's_sign": {"agree": 3, "disagree": 0}, "on_each_pair's_order": {"agree": 2, "disagree": 0, "too_close_to_tell": 1}, "mean_difference": 0.00667, "mean_absolute_difference_as_percent_of_the_mean_size": 3.1, "mean_absolute_difference_in_changes_between_members_as_percent_of_their_mean_size": 14.3}}}]}